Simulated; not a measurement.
{"series": "Single impacts of F on bare Mo(110), along the normal, aimed at point 1 of an evenly scattered sequence", "what_changes": "the impact's energy", "about": "These values are gathered from the members' own records, and the series may have further members that aren't given here. A pair of members is compared in the methods that have both. The methods disagree on it if two put it in opposite orders, each by more than any stated margin, and it's otherwise too close to tell if one is within that margin. Signs are counted likewise. A percentage is null where the mean size is within the margin. Agreement between methods doesn't show that they're right.", "quantities": [{"quantity": "the share of its energy that the projectile takes away, in %", "methods_and_checks": ["Each value is from one trajectory of a neutral atom into a slab at rest, by Born–Oppenheimer dynamics in VASP in the functional that is named. It hasn't been checked against measurements. The periodic cells are small, which can change what leaves and the damage. Such cells were tested against much larger ones with Ar, on a learned potential. Where either cell lost an atom off its top, both lost as many in about 70%. The counts of broken bonds differed by 28% of their mean. Bonds are judged by distance."], "members": [{"member": "5 eV", "note": "In r²SCAN: The F stays, and once relaxed lies 1.7 Å above the host's top, bonded to 2 Mo (2.14 to 2.17 Å). Nothing leaves within 623 fs. Once relaxed, the slab's remaining atoms are within 0.1 Å of their places, and no bond between them is broken or new.", "r²SCAN": 0.0}, {"member": "25 eV", "note": "In r²SCAN: The F is reflected, and keeps 10.04 eV (40.1% of its energy). Nothing else leaves within 326 fs. No bond is left broken or new.", "r²SCAN": 40.1}]}, {"quantity": "the projectile's greatest depth beneath the host's highest atom, in Å", "methods_and_checks": ["Each value is from one trajectory of a neutral atom into a slab at rest, by Born–Oppenheimer dynamics in VASP in the functional that is named. It hasn't been checked against measurements."], "members": [{"member": "5 eV", "r²SCAN": -0.99}, {"member": "25 eV", "r²SCAN": -0.51}]}, {"quantity": "the greatest kinetic energy of any of the slab's atoms, in eV", "methods_and_checks": ["Each value is from one trajectory of a neutral atom into a slab at rest, by Born–Oppenheimer dynamics in VASP in the functional that is named. It hasn't been checked against measurements."], "members": [{"member": "5 eV", "r²SCAN": 2.61}, {"member": "25 eV", "r²SCAN": 6.9}]}, {"quantity": "the potential energy at the step with the greatest force on the projectile, in eV", "methods_and_checks": ["Single points in VASP on structures from one r²SCAN trajectory for each member, counted from the slab at rest and the projectile far away. All the methods share those structures, and what an impact leaves is partly chance, so their agreement doesn't make a jump between members a trend. No such energy has been checked against a measurement."], "members": [{"member": "5 eV", "r²SCAN": 1.7, "r²SCAN+rVV10": 1.6, "PBEsol": 1.14, "RPBE": 2.32}, {"member": "25 eV", "r²SCAN": 10.8, "r²SCAN+rVV10": 10.69, "PBEsol": 10.06, "RPBE": 11.48}], "agreement": {"margin": 0.2, "all methods": {"on_each_member's_sign": {"agree": 2, "disagree": 0}, "on_each_pair's_order": {"agree": 1, "disagree": 0}}, "r²SCAN+rVV10 against r²SCAN": {"on_each_member's_sign": {"agree": 2, "disagree": 0}, "on_each_pair's_order": {"agree": 1, "disagree": 0}, "mean_difference": -0.105, "mean_absolute_difference_as_percent_of_the_mean_size": 1.7, "mean_absolute_difference_in_changes_between_members_as_percent_of_their_mean_size": 0.1}, "PBEsol against r²SCAN": {"on_each_member's_sign": {"agree": 2, "disagree": 0}, "on_each_pair's_order": {"agree": 1, "disagree": 0}, "mean_difference": -0.65, "mean_absolute_difference_as_percent_of_the_mean_size": 10.4, "mean_absolute_difference_in_changes_between_members_as_percent_of_their_mean_size": 2.0}, "RPBE against r²SCAN": {"on_each_member's_sign": {"agree": 2, "disagree": 0}, "on_each_pair's_order": {"agree": 1, "disagree": 0}, "mean_difference": 0.65, "mean_absolute_difference_as_percent_of_the_mean_size": 10.4, "mean_absolute_difference_in_changes_between_members_as_percent_of_their_mean_size": 0.7}}}]}